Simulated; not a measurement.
{"title": "Electromigration barriers: the Ni adatom on Ni2Si(010)", "crystal": {"formula": "Ni2Si", "structure": "δ phase", "space group": "Pnma (62)"}, "face": "An ideal cut, bare and relaxed, with no search for a reconstruction or segregation. It has Ni and Si outermost.", "method": "Plane-wave PAW DFT, in a periodic supercell at 0 K, from structures that a learned potential proposed.", "no_result": "The clean face's cell of 120 atoms has an unstable vibration in r²SCAN, of 1.0i THz, so at 0 K it would distort, and its defects' energies aren't given. That is with 0.25 eV of smearing and k-points up to 0.26 Å⁻¹ apart. A slight instability can be an error of those or of the functional, and warmth can steady a real one.", "run_times": ["r²SCAN relaxation of the crystal, and its stresses in each functional, in the DFT code (12 atoms): 153 s on 16 vCPUs (AMD EPYC).", "r²SCAN relaxation of the clean face in the DFT code (30 atoms): 34 s on 16 vCPUs (AMD EPYC).", "r²SCAN relaxation (120 atoms): 171 s on 16 vCPUs (Intel Xeon).", "r²SCAN single point, with a search for lower electronic states, in the DFT code (120 atoms): 1,171 s on 16 vCPUs (Intel Xeon).", "PBEsol single point, with a search for lower electronic states, in the DFT code (120 atoms): 301 s on 16 vCPUs (AMD EPYC).", "RPBE single point, with a search for lower electronic states, in the DFT code (120 atoms): 598 s on 16 vCPUs (Intel Xeon).", "r²SCAN vibrations in the DFT code (120 atoms): 2,397 s on 16 vCPUs (AMD EPYC)."]}